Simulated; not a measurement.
{"series": "Adsorption of compounds of Al on fluorinated α-Al₂O₃(1-102), with 8.2 terminal F and 8.2 bridging F per nm²", "what_changes": "the ligands", "about": "These values are gathered from the members' own records, and the series may have further members that aren't given here. A pair of members is compared in the methods that have both. The methods disagree on it if two put it in opposite orders, each by more than any stated margin, and it's otherwise too close to tell if one is within that margin. Signs are counted likewise. A percentage is null where the mean size is within the margin. Agreement between methods doesn't show that they're right.", "quantities": [{"quantity": "adsorption energy, in eV", "methods_and_checks": ["Plane-wave PAW DFT, with one adsorbate in a periodic slab's cell. A learned potential proposed the poses, r²SCAN+rVV10 relaxed the best, and the other functionals took its lowest structure, which they relaxed again on metals and left as it was elsewhere, so another form may be lower in them. Each value is for the lowest structure found in which the adsorbate stays whole, counted from the clean slab and the free adsorbate, and is negative for binding. A member that reacted in every start, or in effect in its lowest structure, is missing. Reactions weren't searched for and no barrier was calculated, so a member with no remark on a lower product may be only metastable too. Members can also differ in their cell, as each one's coverage shows, and unlike surfaces in their slab's thickness and in how fully they're ended."], "members": [{"member": "AlCl3", "note": "0.8 per nm²; Cl bonded to the surface's Al at 2.25 Å, with 2 Al–O and 1 Al–F bonds of the slab opened; counted from a metastable form of the clean slab; counted from the monomer, though its vapour can be largely dimers; its class is unchecked against measurements; its own record has a doubt. ", "r²SCAN+rVV10": -2.02, "rev-vdW-DF2": -1.72, "RPBE-D3": -1.57, "HSE06-D3": -2.0, "ωB97M-V": -2.01}, {"member": "AlMe2Cl", "note": "0.8 per nm²; Cl bonded to the surface's Al at 2.22 Å, with 4 Al–O and 2 Al–F bonds of the slab opened; counted from a metastable form of the clean slab; counted from the monomer, though its vapour can be largely dimers; its class is unchecked against measurements; its own record has a doubt. ", "r²SCAN+rVV10": -2.2, "rev-vdW-DF2": -1.9, "RPBE-D3": -1.79, "HSE06-D3": -2.17, "ωB97M-V": -2.17}, {"member": "AlMe3", "note": "0.8 per nm²; Al bonded to the surface's F at 2.14 Å; counted from a metastable form of the clean slab; counted from the monomer, though its vapour can be largely dimers; its class is unchecked against measurements; its own record has a doubt. ", "r²SCAN+rVV10": -0.59, "rev-vdW-DF2": -0.46, "RPBE-D3": -0.42, "HSE06-D3": -0.62, "ωB97M-V": -0.59}], "agreement": {"margin": 0.05, "all methods": {"on_each_member's_sign": {"agree": 3, "disagree": 0}, "on_each_pair's_order": {"agree": 3, "disagree": 0}}, "rev-vdW-DF2 against r²SCAN+rVV10": {"on_each_member's_sign": {"agree": 3, "disagree": 0}, "on_each_pair's_order": {"agree": 3, "disagree": 0}, "mean_difference": 0.243, "mean_absolute_difference_as_percent_of_the_mean_size": 15.2, "mean_absolute_difference_in_changes_between_members_as_percent_of_their_mean_size": 10.6}, "RPBE-D3 against r²SCAN+rVV10": {"on_each_member's_sign": {"agree": 3, "disagree": 0}, "on_each_pair's_order": {"agree": 3, "disagree": 0}, "mean_difference": 0.343, "mean_absolute_difference_as_percent_of_the_mean_size": 21.4, "mean_absolute_difference_in_changes_between_members_as_percent_of_their_mean_size": 17.4}, "HSE06-D3 against r²SCAN+rVV10": {"on_each_member's_sign": {"agree": 3, "disagree": 0}, "on_each_pair's_order": {"agree": 3, "disagree": 0}, "mean_difference": 0.00667, "mean_absolute_difference_as_percent_of_the_mean_size": 1.7, "mean_absolute_difference_in_changes_between_members_as_percent_of_their_mean_size": 3.7}, "ωB97M-V against r²SCAN+rVV10": {"on_each_member's_sign": {"agree": 3, "disagree": 0}, "on_each_pair's_order": {"agree": 3, "disagree": 0}, "mean_difference": 0.0133, "mean_absolute_difference_as_percent_of_the_mean_size": 0.8, "mean_absolute_difference_in_changes_between_members_as_percent_of_their_mean_size": 1.9}}}]}